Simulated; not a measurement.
{"formula": "La5Ag2Zn", "space_group": "I4/mcm", "property": "plasma frequency and Fermi velocity", "method": {"name": "r²SCAN", "program": "The DFT code and BoltzTraP2 26.3.1", "known_error": "In our tests on 28 metals, its plasma frequencies missed the measured ones by 13% in the median and were mostly too high, most of all in the magnets Fe and FeSn, at 1.7 and 2.6 times the measured."}, "notes": ["BoltzTraP2 interpolated the bands from 1992 irreducible k-points. The sums over the Fermi surface are at 300 K, without spin–orbit coupling. The plasma frequency is Drude's, unscreened. All electrons are taken to have one mean free path λ, which isn't calculated. Correlations that make electrons heavier are left out.", "These are the figures of the magnetic order that is given, and can change much with that order."], "caution": "The crystal's structure or ground state is in some doubt; see the notes after the results.", "values": {"plasma_frequency_eV": 2.29, "rms_fermi_velocity_1e5_m_per_s": 2.21, "resistivity_times_mean_free_path_1e-16_ohm_m2": 22.8, "lowest_plasma_frequency_eV": 2.22, "highest_plasma_frequency_eV": 2.42, "resistivity_times_mean_free_path_along_best_axis_1e-16_ohm_m2": 21.5, "resistivity_times_mean_free_path_along_worst_axis_1e-16_ohm_m2": 23.4, "spin_polarisation_of_current_percent": -1}, "structure": {"cell": {"a": 8.639, "c": 12.612}, "sites": [["La", "4c", 0, 0, 0], ["La", "16l", 0.1619, 0.6619, 0.1552], ["Ag", "8h", 0.3729, 0.8729, 0], ["Zn", "4a", 0, 0, 0.25]], "relaxed_in": "r²SCAN", "starting_structure": "a guess, made by putting other elements into a known structure and scaling its cell"}, "ground_state": {"method": "r²SCAN", "program": "dft", "energy_above_hull_meV_per_atom": 36, "magnetic_order": "ferromagnetic", "kind_of_order_is_decided_in_this_method": false}, "notes_on_the_results": {"notes": ["The plasma frequency is 2.22 eV in the ab plane and 2.42 along c, with a root mean square of 2.29.", "The resistivity times λ is 23.4 × 10⁻¹⁶ Ω m² in the ab plane and 21.5 along c, with a harmonic mean of 22.8.", "The mean plasma frequency is 1.61 eV for the majority spin and 1.63 eV for the minority spin, which add in squares. In these sums the two spins have 0.66 and 0.55 states per eV and atom, with root-mean-square velocities of 2.11 and 2.33 × 10⁵ m/s. With one relaxation time, the current's spin polarisation is 1%, in favour of the minority spin.", "The remaining notes are on the crystal's structure and ground state.", "The crystal's relaxation moved far from the starting structure.", "The magnetic order is undecided, since the lowest states are too close to rank with confidence. DFT often gives a metal weak moments that the real one lacks, so this one's may not be real."]}, "run_times": {"this_property": ["r²SCAN single point with band energies, 15 runs (16 atoms, 200 k-points, spin-polarised): from 59 s (bands at 27 k-points) to 3.2 min (bands at 320 k-points) on 16 vCPUs, summing to 33 min.", "BoltzTraP2, band interpolation and Boltzmann transport, 6 runs (16 atoms): from 5 s (21 bands, 27 irreducible k-points) to 53 s (23 bands, 1,992 irreducible k-points) on 4 vCPUs (AMD EPYC), summing to 94 s.", "Together these used 9.0 vCPU-hours."]}}